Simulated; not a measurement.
{"material": "Pnnm PtO₂(010) on Cmcm YBO₃(100)", "family": "junctions of semiconductors and insulators", "design": {"substrate": "YBO3", "film": "PtO2", "fit": 1}, "method": "One abrupt interface between two stoichiometric slabs in vacuum, at 0 K, with the film strained to the substrate. Indices are on the axes of each space group's standard setting. Each crystal was relaxed beforehand in r²SCAN+rVV10 in VASP. The learned potential PET-MAD ranked its faces and endings, and with D3 chose the arrangement, and but for magnetic metals and some other magnets set the film's thinning and inner displacements and each slab's far face, which DFT holds as they are. r²SCAN+rVV10 in our DFT code (PAW, 480 eV, dipole correction) relaxed up to 6 Å on each side of the interface, and the same atoms of each slab alone, for up to three pairs of endings. The values are those of the pair with the highest work of separation less the cost of its two cuts, which is the potential's less what the bare slabs gain in DFT. Band edges are those of the unstrained bulk crystals in HSE06, plus any spin–orbit shift from r²SCAN in VASP, lined up by the atoms' potentials in each slab's middle, and followed to the interface along any field there.", "check_against_measurements": {"summary": "The valence offsets were compared with published measurements on 103 pairs, whatever face was measured, and the conduction offsets on 40, many of them derived from measured gaps. They were 0.91 and 0.93 eV off (root mean square). Half of the valence offsets were within 0.38 eV, but 19 missed by over 1 eV, and the worst by 3.9 eV. Sorted afterwards, those with a face that is said to be made neutral by a partly filled plane, or with a warning of a field, did no better than predicting no change, and those with a gap of over 6 eV were about 1.2 eV off. The work and the dipole are unchecked. About a fifth of the library was added after this comparison: most of its magnets, ordered alloys and semimetals, every crystal of over 24 atoms, and those with Pr, Nd or a noble gas.", "properties": {"valence offset": {"bar": "missed, with a mean error in a change of 0.92 eV, against a bar of 0.35 and 1.76 for predicting no change", "least_change_taken_as_resolved": "0.95 eV"}, "conduction offset": {"bar": "missed, with a mean error in a change of 0.70 eV, against a bar of 0.35 and 1.42 for predicting no change", "least_change_taken_as_resolved": "0.95 eV"}}}, "known_limit": "Our DFT code often warns that a k-mesh, which is shifted off Γ, lacks the crystal's symmetry. For 107 bulk crystals with that warning, the HSE06 gaps were within 0.1 eV of VASP's. Its effect on the slabs is untested.", "warnings": ["Only those faces of YBO₃ that have small cells were tried, so it may have one of lower energy.", "Nothing tests how far the two crystals would react in time, or whether this interface could be grown. Other faces, endings or oxygen contents can give very different values."], "caution": "Some of these results are doubtful; see the notes after them.", "substrate": {"formula": "YBO3", "space_group": "Cmcm", "lattice_lengths_A": [11.308, 6.519, 8.816], "face": "(100)", "cells_in_the_ending": 1, "outer_planes_before_relaxing": "Y₂O₄, B₂O₂ at 0.7 Å, Y₂B₂O₆ at 2.0 Å", "on_the_relaxed_bare_face": "each element's outermost atom lies at a depth of 0.0 Å for O, 0.3 Å for Y and 0.6 Å for B", "hse06_gap_eV": 7.12, "r2scan_rvv10_gap_without_spin_orbit_coupling_eV": 5.88, "spin_orbit_coupling_included": true, "bare_ionisation_energy_eV": 7.07, "bare_electron_affinity_eV": -0.05}, "film": {"formula": "PtO2", "space_group": "Pnnm", "lattice_lengths_A": [4.501, 4.525, 3.154], "face": "(010)", "cells_in_the_ending": 1, "outer_planes_before_relaxing": "O, Pt at 1.1 Å, O₂ at 2.2 Å (the cut goes through a plane of O₂, and leaves it partly filled, with O)", "on_the_relaxed_bare_face": "each element's outermost atom lies at a depth of 0.0 Å for O and 1.1 Å for Pt", "note": "The lattice lengths are the unstrained crystal's, and the bare levels the strained film's.", "hse06_gap_eV": 2.11, "r2scan_rvv10_gap_without_spin_orbit_coupling_eV": 0.87, "spin_orbit_coupling_included": true, "bare_ionisation_energy_eV": 8.37, "bare_electron_affinity_eV": 6.25}, "fit": "4 cells of PtO₂(010) on 1 of YBO₃(100), with [001] along [010], in 57.5 Å² and 240 atoms; the film is strained by +3.3% and −2.1% in the plane and +0.3% along its normal", "values": {"valence_offset_eV": 1.18, "conduction_offset_eV": -3.82, "work_of_separation_J_per_m2": 1.41, "shortest_distance_across_A": 2.07, "interface_dipole_eV": 2.48, "alignment": "straddling (type I), with the lower conduction edge in PtO₂ and the higher valence edge in PtO₂"}, "standard_errors": {}, "definitions": {"valence_offset_eV": "The film's valence edge less the substrate's.", "conduction_offset_eV": "The film's conduction edge less the substrate's.", "work_of_separation_J_per_m2": "The energy to part the interface into two relaxed slabs, with the film still strained.", "shortest_distance_across_A": "The shortest distance between an atom of the substrate and one of the film.", "interface_dipole_eV": "How far joining raises the film's levels against the substrate's, from where a common vacuum level puts them."}, "search": ["the learned potential PET-MAD, with D3's dispersion, relaxed 32 placings, and has a work of separation of 1.44 J/m² for this one", "YBO₃ ends, before relaxing and in one cell of its face, in Y₂O₄, B₂O₂ at 0.7 Å, Y₂B₂O₆ at 2.0 Å", "PtO₂ ends, before relaxing and in one cell of its face, in O, Pt at 1.1 Å, O₂ at 2.2 Å (the cut goes through a plane of O₂, and leaves it partly filled, with O)"], "other_endings": [], "bonding": "shortest distance across 2.07 Å (Pt–O, the film's atom first); contacts within 1.17 times their covalent radii and 0.7 Å of both atoms' shortest: Pt–O 3.5 per nm² at 2.07 Å, O–Y 3.5 per nm² at 2.17 Å", "structure": {"cell_A": [[6.519, 0.0, 0.0], [0.0, 8.816, 0.0], [0.0, 0.0, 60.48]], "symbols": "O O O O Y Y B B O O Y Y B B O O O O O O O O B B Y Y O O O O O O O O Y Y B B O O Y Y B B O O O O O O O O B B Y Y O O O O O O O O Y Y B B O O Y Y B B O O O O O O O O B B Y Y O O O O O O O O Y Y B B O O Y Y B B O O O O O O O O B B Y Y O O O O O Pt O O Pt O O Pt O O Pt O O Pt O O Pt O O Pt O O Pt O O Pt O O Pt O O Pt O O Pt O O Pt O O Pt O O Pt O O Pt O O Pt O O Pt O O Pt O O Pt O O Pt O O Pt O O Pt O O Pt O O Pt O O Pt O O Pt O O Pt O O Pt O O Pt O O Pt O O Pt O O Pt O O Pt O O Pt O O Pt O O Pt O O Pt O O Pt O O Pt O", "substrate_atoms": 120, "positions_from_the_learned_potential_A": [[4.48, 5.33, 7.87], [4.48, 7.89, 7.87], [2.04, 3.49, 7.88], [2.04, 0.92, 7.88], [6.52, 0.0, 8.21], [0.0, 4.41, 8.2], [1.79, 2.2, 8.44], [4.73, 6.61, 8.44], [0.22, 2.2, 8.62], [6.3, 6.61, 8.62], [3.26, 0.0, 9.67], [3.26, 4.41, 9.67], [0.53, 6.61, 9.91], [5.99, 2.2, 9.91], [4.06, 6.61, 9.82], [2.46, 2.2, 9.82], [1.22, 7.89, 9.91], [5.3, 0.93, 9.91], [5.3, 3.49, 9.91], [1.22, 5.34, 9.91], [6.16, 6.61, 11.09], [0.36, 2.2, 11.09], [4.64, 6.61, 11.21], [1.88, 2.2, 11.21], [6.52, 8.82, 11.83], [0.0, 4.41, 11.83], [2.23, 3.45, 11.84], [2.22, 0.96, 11.84], [4.29, 5.37, 11.84], [4.29, 7.85, 11.84], [1.03, 5.36, 13.54], [1.03, 7.86, 13.54], [5.49, 3.45, 13.54], [5.49, 0.95, 13.54], [3.26, 0.0, 13.59], [3.26, 4.41, 13.59], [5.13, 2.2, 14.15], [1.39, 6.61, 14.15], [3.63, 2.2, 14.29], [2.89, 6.61, 14.29], [0.0, 0.0, 15.52], [0.0, 4.41, 15.52], [3.76, 6.61, 15.52], [2.76, 2.2, 15.52], [0.77, 6.61, 15.52], [5.75, 2.2, 15.52], [4.47, 7.88, 15.52], [2.05, 0.94, 15.52], [2.05, 3.47, 15.52], [4.47, 5.34, 15.52], [2.89, 6.61, 16.75], [3.63, 2.2, 16.75], [1.39, 6.61, 16.89], [5.13, 2.2, 16.89], [3.26, 0.0, 17.45], [3.26, 4.41, 17.45], [5.49, 3.45, 17.5], [5.49, 0.95, 17.5], [1.03, 5.36, 17.5], [1.03, 7.86, 17.5], [4.29, 5.36, 19.19], [4.29, 7.86, 19.19], [2.23, 3.45, 19.19], [2.23, 0.95, 19.19], [0.0, 0.0, 19.25], [0.0, 4.41, 19.25], [1.87, 2.2, 19.81], [4.65, 6.61, 19.81], [0.37, 2.2, 19.94], [6.15, 6.61, 19.94], [3.26, 0.0, 21.17], [3.26, 4.41, 21.17], [0.5, 6.61, 21.17], [6.02, 2.2, 21.17], [4.03, 6.61, 21.17], [2.49, 2.2, 21.17], [1.21, 7.88, 21.17], [5.31, 0.94, 21.17], [5.31, 3.47, 21.17], [1.21, 5.34, 21.17], [6.15, 6.61, 22.4], [0.37, 2.2, 22.4], [4.65, 6.61, 22.54], [1.87, 2.2, 22.54], [0.0, 0.0, 23.1], [0.0, 4.41, 23.1], [2.23, 3.45, 23.16], [2.23, 0.95, 23.16], [4.29, 5.36, 23.16], [4.29, 7.86, 23.16], [0.89, 5.42, 24.92], [1.06, 7.85, 24.84], [5.45, 3.45, 24.84], [5.63, 1.01, 24.92], [3.25, 8.73, 24.9], [3.27, 4.32, 24.9], [5.14, 2.22, 25.51], [1.38, 6.63, 25.51], [3.66, 2.07, 25.58], [2.86, 6.48, 25.58], [6.41, 0.04, 26.8], [0.11, 4.44, 26.8], [3.85, 6.56, 26.71], [2.67, 2.15, 26.72], [0.86, 6.77, 26.98], [5.66, 2.37, 26.98], [4.66, 7.66, 26.39], [2.06, 0.81, 26.85], [1.86, 3.25, 26.39], [4.46, 5.21, 26.84], [3.12, 6.79, 27.99], [3.4, 2.38, 27.99], [1.63, 6.47, 28.23], [4.89, 2.06, 28.23], [2.98, 0.13, 28.8], [3.54, 4.55, 28.8], [5.2, 3.05, 29.29], [5.06, 0.68, 28.5], [1.46, 5.08, 28.5], [1.32, 7.46, 29.29], [4.89, 3.99, 52.61], [6.51, 4.46, 51.56], [4.88, 5.05, 50.5], [6.52, 2.8, 50.46], [4.88, 6.63, 49.34], [6.51, 6.02, 48.29], [4.88, 3.79, 48.12], [6.51, 4.44, 47.1], [4.88, 5.11, 46.08], [6.52, 2.9, 45.84], [4.89, 6.64, 44.83], [6.52, 5.98, 43.81], [4.89, 3.77, 43.57], [6.51, 4.44, 42.56], [4.88, 5.11, 41.55], [6.52, 2.9, 41.3], [4.89, 6.64, 40.29], [6.52, 5.98, 39.27], [4.89, 3.77, 39.03], [6.51, 4.44, 38.02], [4.88, 5.11, 37.01], [6.52, 2.9, 36.76], [4.88, 6.63, 35.76], [6.52, 5.73, 34.98], [4.89, 3.52, 34.24], [0.01, 4.46, 33.47], [4.88, 5.5, 32.86], [0.06, 3.3, 31.86], [4.84, 6.66, 31.3], [6.36, 5.69, 30.53], [4.89, 8.39, 52.61], [6.51, 0.05, 51.56], [4.88, 0.64, 50.5], [6.52, 7.2, 50.46], [4.88, 2.22, 49.34], [6.51, 1.61, 48.29], [4.88, 8.2, 48.12], [6.51, 0.03, 47.1], [4.88, 0.7, 46.08], [6.52, 7.31, 45.84], [4.89, 2.23, 44.83], [6.52, 1.57, 43.81], [4.89, 8.18, 43.57], [6.51, 0.03, 42.56], [4.88, 0.7, 41.55], [6.52, 7.31, 41.3], [4.89, 2.23, 40.29], [6.52, 1.57, 39.27], [4.89, 8.18, 39.03], [6.51, 0.03, 38.02], [4.88, 0.7, 37.01], [6.52, 7.31, 36.76], [4.89, 2.22, 35.76], [6.52, 1.32, 34.98], [4.88, 7.92, 34.24], [6.51, 0.05, 33.47], [4.9, 1.11, 32.82], [6.46, 7.7, 31.86], [5.01, 2.21, 31.16], [0.16, 1.28, 30.53], [1.63, 3.99, 52.61], [3.25, 4.46, 51.56], [1.62, 5.05, 50.5], [3.26, 2.8, 50.46], [1.63, 6.63, 49.34], [3.25, 6.02, 48.29], [1.62, 3.79, 48.12], [3.25, 4.44, 47.1], [1.62, 5.11, 46.08], [3.26, 2.9, 45.84], [1.63, 6.64, 44.83], [3.26, 5.98, 43.81], [1.63, 3.77, 43.57], [3.25, 4.44, 42.56], [1.62, 5.11, 41.55], [3.26, 2.9, 41.3], [1.63, 6.64, 40.29], [3.26, 5.98, 39.27], [1.63, 3.77, 39.03], [3.25, 4.44, 38.02], [1.62, 5.11, 37.01], [3.26, 2.9, 36.76], [1.63, 6.63, 35.75], [3.25, 5.71, 34.99], [1.64, 3.51, 34.24], [3.26, 4.47, 33.46], [1.62, 5.52, 32.82], [3.33, 3.32, 31.83], [1.51, 6.62, 31.16], [3.22, 5.71, 30.57], [1.63, 8.39, 52.61], [3.25, 0.05, 51.56], [1.62, 0.64, 50.5], [3.26, 7.2, 50.46], [1.63, 2.22, 49.34], [3.25, 1.61, 48.29], [1.62, 8.2, 48.12], [3.25, 0.03, 47.1], [1.62, 0.7, 46.08], [3.26, 7.31, 45.84], [1.63, 2.23, 44.83], [3.26, 1.57, 43.81], [1.63, 8.18, 43.57], [3.25, 0.03, 42.56], [1.62, 0.7, 41.55], [3.26, 7.31, 41.3], [1.63, 2.23, 40.29], [3.26, 1.57, 39.27], [1.63, 8.18, 39.03], [3.25, 0.03, 38.02], [1.62, 0.7, 37.01], [3.26, 7.31, 36.76], [1.63, 2.22, 35.76], [3.26, 1.31, 34.99], [1.63, 7.93, 34.24], [3.25, 0.06, 33.45], [1.64, 1.09, 32.86], [3.19, 7.73, 31.83], [1.68, 2.26, 31.3], [3.3, 1.31, 30.57]], "relaxed_positions_A": [[4.48, 5.33, 7.87], [4.48, 7.89, 7.87], [2.04, 3.49, 7.88], [2.04, 0.92, 7.88], [6.52, 0.0, 8.21], [0.0, 4.41, 8.2], [1.79, 2.2, 8.44], [4.73, 6.61, 8.44], [0.22, 2.2, 8.62], [6.3, 6.61, 8.62], [3.26, 0.0, 9.67], [3.26, 4.41, 9.67], [0.53, 6.61, 9.91], [5.99, 2.2, 9.91], [4.06, 6.61, 9.82], [2.46, 2.2, 9.82], [1.22, 7.89, 9.91], [5.3, 0.93, 9.91], [5.3, 3.49, 9.91], [1.22, 5.34, 9.91], [6.16, 6.61, 11.09], [0.36, 2.2, 11.09], [4.64, 6.61, 11.21], [1.88, 2.2, 11.21], [6.52, 8.82, 11.83], [0.0, 4.41, 11.83], [2.23, 3.45, 11.84], [2.22, 0.96, 11.84], [4.29, 5.37, 11.84], [4.29, 7.85, 11.84], [1.03, 5.36, 13.54], [1.03, 7.86, 13.54], [5.49, 3.45, 13.54], [5.49, 0.95, 13.54], [3.26, 0.0, 13.59], [3.26, 4.41, 13.59], [5.13, 2.2, 14.15], [1.39, 6.61, 14.15], [3.63, 2.2, 14.29], [2.89, 6.61, 14.29], [0.0, 0.0, 15.52], [0.0, 4.41, 15.52], [3.76, 6.61, 15.52], [2.76, 2.2, 15.52], [0.77, 6.61, 15.52], [5.75, 2.2, 15.52], [4.47, 7.88, 15.52], [2.05, 0.94, 15.52], [2.05, 3.47, 15.52], [4.47, 5.34, 15.52], [2.89, 6.61, 16.75], [3.63, 2.2, 16.75], [1.39, 6.61, 16.89], [5.13, 2.2, 16.89], [3.26, 0.0, 17.45], [3.26, 4.41, 17.45], [5.49, 3.45, 17.5], [5.49, 0.95, 17.5], [1.03, 5.36, 17.5], [1.03, 7.86, 17.5], [4.29, 5.36, 19.19], [4.29, 7.86, 19.19], [2.23, 3.45, 19.19], [2.23, 0.95, 19.19], [0.0, 0.0, 19.25], [0.0, 4.41, 19.25], [1.87, 2.2, 19.81], [4.65, 6.61, 19.81], [0.37, 2.2, 19.94], [6.15, 6.61, 19.94], [3.26, 0.0, 21.17], [3.26, 4.41, 21.17], [0.5, 6.61, 21.17], [6.02, 2.2, 21.17], [4.03, 6.61, 21.17], [2.49, 2.2, 21.17], [1.21, 7.88, 21.17], [5.31, 0.94, 21.17], [5.31, 3.47, 21.17], [1.21, 5.34, 21.17], [6.15, 6.61, 22.4], [0.37, 2.2, 22.4], [4.65, 6.61, 22.54], [1.87, 2.2, 22.54], [0.0, 0.0, 23.1], [0.0, 4.41, 23.1], [2.23, 3.45, 23.16], [2.23, 0.95, 23.16], [4.29, 5.36, 23.16], [4.29, 7.86, 23.16], [0.9, 5.41, 24.93], [1.06, 7.85, 24.84], [5.46, 3.44, 24.84], [5.62, 1.0, 24.93], [3.24, 8.73, 24.89], [3.28, 4.32, 24.89], [5.14, 2.22, 25.51], [1.38, 6.63, 25.51], [3.66, 2.08, 25.58], [2.86, 6.49, 25.58], [6.42, 0.04, 26.8], [0.1, 4.44, 26.8], [3.82, 6.56, 26.74], [2.7, 2.15, 26.74], [0.85, 6.77, 26.96], [5.67, 2.37, 26.96], [4.59, 7.72, 26.5], [2.05, 0.82, 26.84], [1.93, 3.31, 26.5], [4.47, 5.23, 26.84], [3.07, 6.72, 28.0], [3.44, 2.31, 28.0], [1.58, 6.48, 28.24], [4.94, 2.07, 28.24], [3.09, 0.08, 28.74], [3.43, 4.49, 28.74], [5.22, 3.1, 29.27], [5.16, 0.7, 28.54], [1.36, 5.11, 28.54], [1.3, 7.51, 29.27], [4.89, 3.99, 52.55], [6.52, 4.46, 51.51], [4.89, 5.05, 50.45], [6.52, 2.8, 50.41], [4.89, 6.63, 49.29], [6.52, 6.02, 48.24], [4.89, 3.79, 48.07], [6.52, 4.44, 47.04], [4.89, 5.11, 46.03], [6.52, 2.9, 45.79], [4.89, 6.64, 44.77], [6.52, 5.98, 43.76], [4.89, 3.77, 43.52], [6.52, 4.44, 42.5], [4.89, 5.11, 41.49], [6.52, 2.9, 41.25], [4.89, 6.64, 40.23], [6.52, 5.98, 39.22], [4.89, 3.77, 38.98], [6.52, 4.44, 37.96], [4.89, 5.11, 36.95], [6.52, 2.9, 36.71], [4.89, 6.63, 35.7], [6.52, 5.68, 34.96], [4.89, 3.49, 34.14], [0.02, 4.46, 33.42], [4.88, 5.49, 32.83], [0.08, 3.31, 31.79], [4.84, 6.64, 31.27], [6.37, 5.68, 30.51], [4.89, 8.4, 52.55], [6.52, 0.05, 51.51], [4.89, 0.64, 50.45], [6.52, 7.21, 50.41], [4.89, 2.22, 49.29], [6.52, 1.61, 48.24], [4.89, 8.2, 48.07], [6.52, 0.03, 47.04], [4.89, 0.7, 46.03], [6.52, 7.31, 45.79], [4.89, 2.24, 44.77], [6.52, 1.57, 43.76], [4.89, 8.18, 43.52], [6.52, 0.03, 42.5], [4.89, 0.7, 41.49], [6.52, 7.31, 41.25], [4.89, 2.24, 40.23], [6.52, 1.57, 39.22], [4.89, 8.18, 38.98], [6.52, 0.03, 37.96], [4.89, 0.7, 36.95], [6.52, 7.31, 36.71], [4.89, 2.23, 35.7], [6.52, 1.28, 34.96], [4.88, 7.9, 34.15], [6.5, 0.05, 33.42], [4.9, 1.12, 32.8], [6.44, 7.71, 31.79], [5.02, 2.22, 31.13], [0.15, 1.27, 30.51], [1.63, 3.99, 52.55], [3.26, 4.46, 51.51], [1.63, 5.05, 50.45], [3.26, 2.8, 50.41], [1.63, 6.63, 49.29], [3.26, 6.02, 48.24], [1.63, 3.79, 48.07], [3.26, 4.44, 47.04], [1.63, 5.11, 46.03], [3.26, 2.9, 45.79], [1.63, 6.64, 44.77], [3.26, 5.98, 43.76], [1.63, 3.77, 43.52], [3.26, 4.44, 42.5], [1.63, 5.11, 41.49], [3.26, 2.9, 41.25], [1.63, 6.64, 40.23], [3.26, 5.98, 39.22], [1.63, 3.77, 38.98], [3.26, 4.44, 37.96], [1.63, 5.11, 36.95], [3.26, 2.9, 36.71], [1.63, 6.64, 35.7], [3.25, 5.68, 34.97], [1.64, 3.49, 34.15], [3.27, 4.47, 33.41], [1.62, 5.53, 32.79], [3.33, 3.31, 31.78], [1.5, 6.63, 31.13], [3.2, 5.68, 30.54], [1.63, 8.4, 52.55], [3.26, 0.05, 51.51], [1.63, 0.64, 50.45], [3.26, 7.21, 50.41], [1.63, 2.22, 49.29], [3.26, 1.61, 48.24], [1.63, 8.2, 48.07], [3.26, 0.03, 47.04], [1.63, 0.7, 46.03], [3.26, 7.31, 45.79], [1.63, 2.24, 44.77], [3.26, 1.57, 43.76], [1.63, 8.18, 43.52], [3.26, 0.03, 42.5], [1.63, 0.7, 41.49], [3.26, 7.31, 41.25], [1.63, 2.24, 40.23], [3.26, 1.57, 39.22], [1.63, 8.18, 38.98], [3.26, 0.03, 37.96], [1.63, 0.7, 36.95], [3.26, 7.31, 36.71], [1.63, 2.23, 35.7], [3.27, 1.27, 34.97], [1.62, 7.9, 34.14], [3.25, 0.06, 33.41], [1.64, 1.08, 32.83], [3.19, 7.72, 31.78], [1.68, 2.24, 31.27], [3.31, 1.27, 30.54]], "largest_force_eV_per_A": 0.034}, "notes_on_the_results": {"warnings": ["Alone, the slab of PtO₂ has states deep in its gap, as a face that isn't fully reconstructed does. Its bare levels, the dipole and the work may therefore be far from a real surface's, and so may the line-up where the crystals hardly bond.", "The joined cell has next to no gap in r²SCAN, so the offsets depend on how the states there are filled."]}, "run_times": ["structure search with the learned potential PET-MAD and D3 (240 atoms): 1,258 s on 16 vCPUs (AMD EPYC).", "r²SCAN+rVV10 potentials and edges of a bulk crystal in our DFT code, 2 runs (6 to 30 atoms): 5 to 10 s each on 16 vCPUs (AMD EPYC, Intel Xeon).", "HSE06 band edges of a bulk crystal in our DFT code (30 atoms): 8 s on 60 vCPUs (AMD EPYC).", "HSE06 band edges of a bulk crystal in our DFT code (6 atoms): 6 s on 16 vCPUs (AMD EPYC).", "r²SCAN+rVV10 relaxation of a slab in our DFT code, 3 runs (120 to 240 atoms): 97 to 1,538 s each on 16 vCPUs (AMD EPYC, Intel Xeon).", "r²SCAN+rVV10 single point of a slab in our DFT code (240 atoms): 319 s on 60 vCPUs (AMD EPYC).", "r²SCAN+rVV10 single point of a slab in our DFT code, 2 runs (120 atoms): 98 to 105 s each on 16 vCPUs (AMD EPYC)."]}